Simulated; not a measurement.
{"series": "Local modes of Hf_Al–H_i in wurtzite AlN, by charge", "what_changes": "the charge", "about": "These values are gathered from the members' own records, and the series may have further members that aren't given here. A pair of members is compared in the methods that have both. The methods disagree on it if two put it in opposite orders, each by more than any stated margin, and it's otherwise too close to tell if one is within that margin. Signs are counted likewise. A percentage is null where the mean size is within the margin. Agreement between methods doesn't show that they're right.", "quantities": [{"quantity": "the harmonic wavenumber of the highest local vibrational mode of the defect's light atoms and their neighbours, in cm⁻¹", "methods_and_checks": ["Plane-wave PAW DFT in VASP, by finite displacements, in cells of 64 to 224 sites. Each method relaxes the defect itself, on one fixed lattice. A mode counts as local only outside the host's phonon bands, so a defect with none may still vibrate faster than one whose mode lies in a gap between them. Another method's value is for the mode that is highest in r²SCAN, though it may not be that method's own highest. It's r²SCAN's value times their ratio, which may be from a smaller cell or fewer k-points. A small v is a vacancy. For modes of H, r²SCAN passed a check against 43 measured lines, mostly stretches, in Si, Ge, III–V and II–VI compounds and oxides. Taking the anharmonic fundamental where one is given, it was 3.3% off on average and 12% at worst, and its changes between defects in one host were 15% off, with the right sign in all 61 that were over 3%. Ten of those stretches have only a harmonic value, which was 5% too high on average. With the same anharmonic shifts, HSE06 was about 4% off (mostly too high), PBEsol 6% (mostly too low) and RPBE 3%."], "members": [{"member": "-1", "note": "In r²SCAN it lies 106% above the host's phonon bands. The light atom with the largest share is H (99%), which is nearest to Al at 1.79 Å and Al at 1.80 Å.", "r²SCAN": 1847.0, "HSE06": 1840.0, "PBEsol": 1783.0, "RPBE": 1794.0}, {"member": "0", "note": "In r²SCAN it lies 110% above the host's phonon bands. The light atom with the largest share is H (99%), which is nearest to Al at 1.80 Å and Al at 1.80 Å.", "r²SCAN": 1887.0, "HSE06": 1878.0, "PBEsol": 1816.0, "RPBE": 1831.0}], "agreement": {"margin": 10.0, "all methods": {"on_each_member's_sign": {"agree": 2, "disagree": 0}, "on_each_pair's_order": {"agree": 1, "disagree": 0}}, "HSE06 against r²SCAN": {"on_each_member's_sign": {"agree": 2, "disagree": 0}, "on_each_pair's_order": {"agree": 1, "disagree": 0}, "mean_difference": -8.0, "mean_absolute_difference_as_percent_of_the_mean_size": 0.4, "mean_absolute_difference_in_changes_between_members_as_percent_of_their_mean_size": 5.0}, "PBEsol against r²SCAN": {"on_each_member's_sign": {"agree": 2, "disagree": 0}, "on_each_pair's_order": {"agree": 1, "disagree": 0}, "mean_difference": -67.5, "mean_absolute_difference_as_percent_of_the_mean_size": 3.6, "mean_absolute_difference_in_changes_between_members_as_percent_of_their_mean_size": 17.5}, "RPBE against r²SCAN": {"on_each_member's_sign": {"agree": 2, "disagree": 0}, "on_each_pair's_order": {"agree": 1, "disagree": 0}, "mean_difference": -54.5, "mean_absolute_difference_as_percent_of_the_mean_size": 2.9, "mean_absolute_difference_in_changes_between_members_as_percent_of_their_mean_size": 7.5}}}]}